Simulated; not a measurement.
{"property": "segregation of a dopant, solute or vacancy to a planar fault", "host": "MoSi2", "host_structure": "C11b", "fault": "stacking fault on (1 1 0), with a shift of 1/4[1 -1 1]", "guest": "Pt on a site of Mo", "series": ["Guests on sites of Mo at the stacking fault on (1 1 0), with a shift of 1/4[1 -1 1] in C11b MoSi2"], "definition": "A segregation energy is that of the cell with the guest at a site, less that with it at the reference, 12.4 Å from the fault's middle. A negative one means that the fault binds the guest.", "method": "r²SCAN, with plane waves and PAW, in a fixed periodic cell of 132 sites, in which the faults lie 25 Å apart and the guest 9.0 Å from its images. The learned potential PET-MAD, which knows no charge, relaxed 15 starts, with the guest or its neighbours pushed off each site. r²SCAN relaxed every atom, from each ideal site, keeping each start's symmetry. The plane waves faded out smoothly about a cutoff of 570 eV, with Gaussian smearing of 0.2 eV, and energies are taken to zero width. It was relaxed on 3×3×1 k-points, and its energy is on 8×8×2. The DFT code's search for lower electronic states ran on each final structure, on the coarser mesh, and included magnetic ones. PBEsol and RPBE repeated the main sites as single points on r²SCAN's structures, at 330 and 330 eV. The structures were scaled by 0.998 for PBEsol and 1.010 for RPBE, which brings the pure host to that functional's own volume. There is no spin–orbit coupling, and no vibration or temperature. Neighbours are listed out to 3.14 Å, or to 1.22 times the nearest one's distance if that is more.", "known_errors": "These segregation energies haven't been checked against measurements. Wider or longer cells, or denser k-meshes, moved the energies of ten substitutional solutes in nonmagnetic elemental metals by 0.005 eV (5%) on average, and at most by 0.02. Larger cells weren't tried in compounds. A search with three times the starts and no symmetry changed one of 13 cases drawn at random, none of them an interstitial, by over 0.01 eV. That was Ni in TiN, by 0.06, which can leave its site in several directions. A metal's expansion is an estimate, corrected by the finer mesh's stress and a guessed stiffness, and can differ by 0.05 Å from its relaxed structure's.", "segregation_energy_on_the_site_nearest_the_fault's_middle_eV": {"r2SCAN": 0.4, "PBEsol": 0.434, "RPBE": 0.415}, "agreement": "The methods agree on the sign. They span 0.034, or 8% of their mean size.", "lowest_site_near_the_fault": {"height_ang": -3.35, "segregation_energy_eV": {"r2SCAN": -0.113, "PBEsol": -0.072, "RPBE": -0.089}}, "sites": [{"height_ang": -1.1, "segregation_energy_eV": {"r2SCAN": 0.4, "PBEsol": 0.434, "RPBE": 0.415}, "r2SCAN": {"without_the_guest": {"neighbours_ang": "2 Si at 2.573, 4 Si at 2.595, 2 Si at 2.606, 2 Si at 2.630", "bader_charge_e": 0.14}, "neighbours_ang": "1 Si at 2.479, 1 Si at 2.554, 1 Si at 2.559, 1 Si at 2.619, 1 Si at 2.626, 1 Si at 2.691, 1 Si at 2.723, 1 Si at 2.746, 1 Si at 2.769, 1 Si at 2.812, 1 Mo at 3.028, 1 Mo at 3.060", "move_off_the_site_ang": 0.25, "bader_charge_e": -1.32, "segregation_on_the_coarser_mesh_eV": 0.364}}, {"height_ang": -3.35, "segregation_energy_eV": {"r2SCAN": -0.113, "PBEsol": -0.072, "RPBE": -0.089}, "r2SCAN": {"without_the_guest": {"neighbours_ang": "2 Si at 2.596, 2 Si at 2.601, 2 Si at 2.607, 2 Si at 2.612, 2 Si at 2.623", "bader_charge_e": 0.16}, "neighbours_ang": "2 Si at 2.432, 4 Si at 2.623, 2 Si at 2.684, 2 Si at 2.933, 2 Mo at 2.981", "move_off_the_site_ang": 0.38, "bader_charge_e": -1.43, "segregation_on_the_coarser_mesh_eV": -0.175}}, {"height_ang": -5.61, "segregation_energy_eV": {"r2SCAN": 0.044}, "r2SCAN": {"without_the_guest": {"neighbours_ang": "2 Si at 2.597, 4 Si at 2.603, 2 Si at 2.609, 2 Si at 2.624", "bader_charge_e": 0.16}, "neighbours_ang": "2 Si at 2.586, 4 Si at 2.631, 2 Si at 2.686, 2 Si at 2.721, 2 Mo at 3.151", "move_off_the_site_ang": 0.1, "bader_charge_e": -1.22, "segregation_on_the_coarser_mesh_eV": 0.028}}, {"height_ang": -10.15, "segregation_energy_eV": {"r2SCAN": 0.025}, "r2SCAN": {"without_the_guest": {"neighbours_ang": "8 Si at 2.604, 2 Si at 2.622", "bader_charge_e": 0.16}, "neighbours_ang": "4 Si at 2.635, 2 Si at 2.641, 2 Si at 2.665, 2 Si at 2.679, 2 Mo at 3.215", "move_off_the_site_ang": 0.01, "bader_charge_e": -1.2, "segregation_on_the_coarser_mesh_eV": 0.015}}, {"height_ang": -12.41, "role": "the reference", "stands_at_eV": 0.0, "r2SCAN": {"without_the_guest": {"neighbours_ang": "8 Si at 2.604, 2 Si at 2.622", "bader_charge_e": 0.16}, "neighbours_ang": "4 Si at 2.635, 4 Si at 2.654, 2 Si at 2.679", "move_off_the_site_ang": 0.0, "bader_charge_e": -1.2}}], "relaxation_volume_at_the_reference_from_the_cell's_pressure_r2SCAN_ang3": 2.3, "clean_fault_r2SCAN": {"energy_mJ_per_m2": 323, "expansion_along_the_normal_ang": -0.08, "volume_for_each_site_ang3": 13.32}, "perfect_crystal_r2SCAN": {"space_group": "I4/mmm (139)", "unstrained_cell_to_which_the_indices_refer": {"a_ang": 3.202, "b_ang": 3.202, "c_ang": 7.818, "alpha": 90.0, "beta": 90.0, "gamma": 90.0}, "bulk_modulus_at_fixed_shape_and_sites_GPa": 222}, "structures_r2SCAN": {"about": "The atoms are those nearest the guest, in Å from it, with z along the fault's normal.", "cell_ang": [[9.035, 0.0, 0.0], [4.496, 7.837, 0.0], [-2.259, 0.0, 24.824]], "at_a_height_of_-1.1_ang": ["Pt 0.000 0.000 0.000", "Si 1.047 0.603 -2.165", "Si 2.186 1.305 0.196", "Si -1.237 -0.713 -2.124", "Si 2.209 -1.396 0.177", "Si -0.111 2.618 0.169", "Si -0.140 -2.684 0.149", "Si -2.343 -1.363 0.264", "Si -0.184 1.221 2.453", "Si -2.446 1.278 0.232", "Si -0.198 -1.320 2.475", "Mo -1.239 1.895 -2.011", "Mo 1.037 -2.018 -2.053", "Mo 2.059 -0.029 2.378", "Mo -2.452 -0.084 2.486", "Si 3.300 -0.703 -2.060", "Si 1.027 3.217 -2.070", "Si 2.094 2.565 2.424", "Si -3.509 0.592 -2.049", "Si -1.237 -3.324 -2.076", "Si 2.068 -2.634 2.414", "Si -2.401 2.541 2.433", "Mo 3.268 1.895 -2.041", "Mo -0.115 -0.049 -4.309", "Si -2.424 -2.639 2.440", "Mo 4.390 -0.043 0.228", "Mo 2.128 3.876 0.185", "Mo -3.480 -1.997 -2.027", "Mo -0.173 3.831 2.404"], "at_the_reference": ["Pt 0.000 0.000 0.000", "Si -2.269 1.341 0.000", "Si 2.269 -1.341 0.000", "Si -0.034 2.635 0.000", "Si 0.034 -2.635 0.000", "Si -1.119 -0.647 -2.317", "Si 1.119 0.647 2.317", "Si -1.118 -0.648 2.318", "Si 1.118 0.648 -2.318", "Si -2.319 -1.343 0.000", "Si 2.319 1.343 0.000", "Mo -1.143 1.973 2.281", "Mo 1.143 -1.973 -2.281", "Mo -1.143 1.974 -2.282", "Mo 1.143 -1.974 2.282", "Si -3.389 0.650 2.271", "Si 1.123 3.263 2.271", "Si 1.123 3.263 -2.272", "Si -1.123 -3.263 2.272", "Si -1.123 -3.263 -2.271", "Si 3.389 -0.650 -2.271", "Si -3.389 0.650 -2.272", "Si 3.389 -0.650 2.272", "Mo -3.371 -1.953 2.258", "Mo 3.371 1.953 -2.258", "Mo -3.372 -1.953 -2.258", "Mo 3.372 1.953 2.258", "Mo 2.248 3.918 0.000", "Mo 4.517 0.000 0.000", "Mo 0.000 0.000 -4.531"]}, "run_times": ["r²SCAN relaxation of the perfect crystal, in the DFT code (3 atoms): 56 s on 8 vCPUs (AMD EPYC).", "a search of a boundary's structures on the learned potential PET-MAD (33 atoms): 34 s on 16 vCPUs (Intel Xeon).", "r²SCAN relaxation of a fault, with single points of it and of the perfect crystal, in the DFT code (33 atoms): 749 s on 16 vCPUs (AMD EPYC).", "a search of a guest's sites and forms on the learned potential PET-MAD (132 atoms): 57 s on 16 vCPUs (AMD EPYC).", "r²SCAN runs of the wide cell without a guest, in the DFT code, 2 runs (132 atoms): 306 to 374 s each on 16 vCPUs (AMD EPYC, Intel Xeon).", "r²SCAN relaxation and single point of a guest at one site, in the DFT code, 4 runs (132 atoms): 1,058 to 1,553 s each on 32 vCPUs (AMD EPYC 9755, Intel Xeon).", "r²SCAN relaxation and single point of a guest at one site, in the DFT code (132 atoms): 1,026 s on 16 vCPUs (Intel Xeon).", "PBEsol search for the perfect crystal's volume, in the DFT code (3 atoms): 12 s on 8 vCPUs (AMD EPYC).", "PBEsol single points on r²SCAN's structures, in the DFT code, 3 runs (132 atoms): 585 to 875 s each on 16 vCPUs (AMD EPYC 9755, Intel Xeon).", "RPBE search for the perfect crystal's volume, in the DFT code (3 atoms): 15 s on 8 vCPUs (AMD EPYC).", "RPBE single points on r²SCAN's structures, in the DFT code, 3 runs (132 atoms): 279 to 788 s each on 16 vCPUs (AMD EPYC, Intel Xeon)."]}